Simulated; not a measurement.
{"material": "Pnma NiGe(001) on I-4 Cu₂ZnSnS₄(100)", "family": "metals on semiconductors and insulators", "design": {"substrate": "Cu2ZnSnS4", "film": "NiGe", "fit": 1}, "method": "One abrupt interface between two stoichiometric slabs in vacuum, at 0 K, with the film strained to the substrate. Indices are on the axes of each space group's standard setting. Each crystal was relaxed beforehand in r²SCAN+rVV10 in VASP. The learned potential PET-MAD ranked its faces and endings, and with D3 chose the arrangement, and but for magnetic metals and some other magnets set the film's thinning and inner displacements and each slab's far face, which DFT holds as they are. r²SCAN+rVV10 in our DFT code (PAW, 480 eV, dipole correction) relaxed up to 6 Å on each side of the interface, and the same atoms of each slab alone, for up to three pairs of endings. The values are those of the pair with the highest work of separation less the cost of its two cuts, which is the potential's less what the bare slabs gain in DFT. Band edges are those of the unstrained bulk crystals in HSE06, plus any spin–orbit shift from r²SCAN in VASP, lined up by the atoms' potentials in each slab's middle, and followed to the interface along any field there.", "check_against_measurements": {"summary": "The barriers were compared with published measurements on 249 pairs, whatever face was measured and with a pair's two barriers related by its measured gap, and were 0.45 eV off for electrons and 0.53 for holes (root mean square), with the largest misses on wide gaps. Their differences between two substrates under one metal beat predicting none, though for electrons only narrowly without the gaps of over 5 eV, but those between two metals on one substrate didn't: they were 0.44 eV off against 0.38, though 70% of those measured at 0.2 eV or more had the right sign. The works were compared with those of 62 pairs, mostly from liquid drops on ceramics or glass and then raised by 28% (the median by which the solid metals' calculated surface energies exceed their liquids' measured surface tensions), and were 0.76 J/m² too high on average, most of all on nitrides, SiC and diamond, and their differences were worse than predicting none (1.04 against 0.54 J/m²). The dipole is unchecked. Where two metals' barriers were calculated to differ by 0.65 eV or more, the measured difference was typically a third of that, so a ranking of metals is the calculation's, and may not hold in real contacts. The 25 electron barriers that were calculated at 0.6 eV or less, with 1.5 eV or more for holes, were 0.5 eV too low on average. About a fifth of the library was added after this comparison: most of its magnets, ordered alloys and semimetals, every crystal of over 24 atoms, and those with Pr, Nd or a noble gas. Eleven electron barriers with those metals, seven of them Cr's, were then 0.77 eV off, or 0.43 without Cr on BN, which was 2.2 eV too low. Three more were stopped unfinished.", "properties": {"electron barrier": {"bar": "missed, with an error in a change of substrate of 0.63 eV, against a bar of 0.40 and 1.31 for predicting no change", "least_change_taken_as_resolved": "0.65 eV"}, "hole barrier": {"bar": "missed, with an error in a change of substrate of 0.80 eV, against a bar of 0.40 and 1.71 for predicting no change", "least_change_taken_as_resolved": "0.8 eV"}}, "failed": {"a barrier's change between two metals on one substrate": "an error of 0.44 eV, against a bar of 0.40 and 0.38 for predicting no change", "work of separation": "an error in a change of 1.04 J/m², against a bar of 0.45 and 0.54 for predicting no change"}}, "warnings": ["Nothing tests how far the two crystals would react in time, or whether this interface could be grown. Other faces, endings or oxygen contents can give very different values."], "caution": "Some of these results are doubtful; see the notes after them.", "substrate": {"formula": "Cu2ZnSnS4", "space_group": "I-4", "lattice_lengths_A": [5.396, 5.396, 10.769], "face": "(100)", "cells_in_the_ending": 1, "outer_planes_before_relaxing": "S₂, Cu₂ZnSn at 1.4 Å, S₄ at 2.8 Å (the cut goes through a plane of S₄, and leaves it partly filled, with S₂)", "on_the_relaxed_bare_face": "each element's outermost atom lies at a depth of 0.0 Å for S, 1.1 Å for Sn, 1.4 Å for Zn and 1.6 Å for Cu", "hse06_gap_eV": 1.33, "r2scan_rvv10_gap_without_spin_orbit_coupling_eV": 0.49, "spin_orbit_coupling_included": true, "bare_ionisation_energy_eV": 5.69, "bare_electron_affinity_eV": 4.36}, "film": {"formula": "NiGe", "space_group": "Pnma", "lattice_lengths_A": [5.315, 3.426, 5.777], "face": "(001)", "cells_in_the_ending": 1, "outer_planes_before_relaxing": "Ge, Ni at 0.6 Å, Ni at 1.3 Å, Ge at 1.9 Å", "on_the_relaxed_bare_face": "each element's outermost atom lies at a depth of 0.0 Å for Ge and 0.5 Å for Ni", "note": "The lattice lengths are the unstrained crystal's, and the bare levels the strained film's.", "bare_work_function_eV": 4.4}, "fit": "3 cells of NiGe(001) on 1 of Cu₂ZnSnS₄(100), with [100] along [010], in 58.1 Å² and 120 atoms; the film is strained by +4.8% and +1.5% in the plane and −3.9% along its normal", "values": {"electron_barrier_eV": 0.56, "hole_barrier_eV": 0.77, "work_of_separation_J_per_m2": 1.28, "shortest_distance_across_A": 2.21, "interface_dipole_eV": -0.52}, "standard_errors": {"work_of_separation_J_per_m2": 0.03, "electron_barrier_eV": 0.1, "hole_barrier_eV": 0.1, "interface_dipole_eV": 0.33, "shortest_distance_across_A": 0.01}, "definitions": {"electron_barrier_eV": "The substrate's conduction edge less the Fermi level.", "hole_barrier_eV": "The Fermi level less the substrate's valence edge.", "work_of_separation_J_per_m2": "The energy to part the interface into two relaxed slabs, with the film still strained.", "shortest_distance_across_A": "The shortest distance between an atom of the substrate and one of the film.", "interface_dipole_eV": "How far joining raises the film's levels against the substrate's, from where a common vacuum level puts them.", "standard_errors": "Rough allowances for tied endings, a field in a slab, charge in r²SCAN's bands or a semimetal's gap on the k-mesh. They aren't statistical, and leave out the method's own error."}, "search": ["the learned potential PET-MAD, with D3's dispersion, relaxed 32 placings of 2 pairs of endings, and has a work of separation of 1.34 J/m² for this one", "Cu₂ZnSnS₄ ends, before relaxing and in one cell of its face, in S₂, Cu₂ZnSn at 1.4 Å, S₄ at 2.8 Å (the cut goes through a plane of S₄, and leaves it partly filled, with S₂)", "NiGe ends, before relaxing and in one cell of its face, in Ge, Ni at 0.6 Å, Ni at 1.3 Å, Ge at 1.9 Å"], "other_endings": ["in the same DFT with Cu₂ZnSnS₄ ending in another arrangement of the same planes, which ranks 0.02 J/m² behind: electron barrier 0.36 eV, hole barrier 0.97 eV, dipole −1.17 eV and work of separation 1.23 J/m², with a bare ionisation energy of 6.54 eV for Cu₂ZnSnS₄ and Ni–S nearest across (its joined cell's furthest atom, of S, moved 3.25 Å; less sure, for a rearranged joined cell)", "another pair of endings ties with the first, in this ranking or in the potential's alone, so its values could have come first"], "bonding": "shortest distance across 2.21 Å (Ni–S, the film's atom first); contacts within 1.17 times their covalent radii and 0.7 Å of both atoms' shortest: Ni–S 5.2 per nm² at 2.21–2.30 Å, Ge–S 1.7 per nm² at 2.26 Å, Ge–Cu 5.2 per nm² at 2.40–2.69 Å, Ni–Sn 3.4 per nm² at 2.65–3.05 Å, Ni–Cu 3.4 per nm² at 2.74–2.85 Å", "structure": {"cell_A": [[5.396, 0.0, 0.0], [0.0, 10.769, 0.0], [0.0, 0.0, 48.0]], "symbols": "S S Cu Cu Zn Sn S S S S Cu Cu Zn Sn S S S S Cu Cu Zn Sn S S S S Cu Cu Zn Sn S S S S Cu Cu Zn Sn S S S S Cu Cu Zn Sn S S S S Cu Cu Zn Sn S S S S Cu Cu Zn Sn S S S S Cu Cu Zn Sn S S Ge Ni Ni Ge Ge Ni Ni Ge Ge Ni Ni Ge Ge Ni Ni Ge Ge Ni Ni Ge Ge Ni Ni Ge Ge Ni Ni Ge Ge Ni Ni Ge Ge Ni Ni Ge Ge Ni Ni Ge Ge Ni Ni Ge Ge Ni Ni Ge", "substrate_atoms": 72, "positions_from_the_learned_potential_A": [[3.37, 6.27, 6.76], [1.84, 4.8, 6.66], [0.35, 10.39, 8.64], [2.26, 3.33, 8.25], [5.39, 5.52, 8.05], [2.12, 8.34, 7.87], [1.5, 1.41, 9.18], [4.07, 4.08, 9.34], [4.01, 9.3, 9.35], [1.25, 6.74, 9.56], [2.71, 5.37, 10.65], [5.34, 8.12, 10.8], [2.77, 10.75, 10.65], [0.04, 2.68, 10.74], [4.07, 6.67, 12.0], [1.29, 9.52, 12.02], [1.46, 4.08, 12.11], [4.01, 1.29, 12.13], [5.4, 0.0, 13.41], [2.7, 2.69, 13.41], [5.4, 5.38, 13.41], [2.7, 8.08, 13.41], [1.39, 1.3, 14.68], [3.97, 4.08, 14.72], [4.13, 9.47, 14.8], [1.31, 6.68, 14.84], [2.7, 5.38, 16.11], [5.4, 8.08, 16.11], [2.7, 0.0, 16.11], [5.4, 2.69, 16.11], [4.09, 6.68, 17.38], [1.27, 9.47, 17.41], [1.43, 4.08, 17.5], [4.0, 1.3, 17.54], [5.4, 0.0, 18.81], [2.7, 2.69, 18.81], [5.4, 5.38, 18.81], [2.7, 8.08, 18.81], [1.39, 1.3, 20.08], [3.97, 4.08, 20.11], [4.13, 9.47, 20.2], [1.31, 6.68, 20.23], [2.7, 5.38, 21.5], [5.4, 8.08, 21.5], [2.7, 0.0, 21.5], [5.4, 2.69, 21.5], [4.09, 6.68, 22.77], [1.27, 9.47, 22.81], [1.43, 4.08, 22.9], [4.0, 1.3, 22.93], [5.4, 0.0, 24.2], [2.7, 2.69, 24.2], [5.4, 5.38, 24.2], [2.7, 8.08, 24.2], [1.4, 1.29, 25.45], [3.95, 4.08, 25.52], [4.11, 9.51, 25.59], [1.29, 6.7, 25.61], [2.67, 5.4, 26.9], [0.12, 8.17, 26.9], [2.64, 10.76, 26.92], [5.33, 2.59, 26.88], [4.01, 6.9, 28.0], [1.31, 9.51, 28.3], [1.36, 4.02, 28.19], [3.99, 1.21, 28.44], [5.36, 10.61, 29.85], [2.58, 2.67, 29.56], [5.15, 5.43, 29.23], [3.3, 8.7, 29.76], [4.13, 3.87, 30.68], [1.74, 6.41, 30.09], [4.07, 7.22, 41.34], [2.6, 9.02, 40.89], [5.2, 9.02, 40.36], [1.38, 7.23, 39.97], [3.52, 9.02, 38.71], [5.11, 7.23, 38.28], [2.38, 7.23, 37.62], [0.76, 9.02, 37.09], [4.06, 7.21, 36.01], [2.48, 9.09, 35.48], [5.18, 9.02, 34.88], [1.42, 7.26, 34.35], [3.57, 9.1, 33.25], [5.06, 7.21, 32.85], [2.31, 7.62, 31.95], [0.48, 9.07, 31.69], [4.07, 0.05, 41.34], [2.6, 1.84, 40.89], [5.2, 1.84, 40.36], [1.38, 0.05, 39.97], [3.52, 1.84, 38.71], [5.11, 0.05, 38.28], [2.38, 0.05, 37.62], [0.76, 1.84, 37.09], [4.1, 0.07, 36.03], [2.47, 1.8, 35.46], [5.12, 1.85, 34.8], [1.31, 0.07, 34.29], [3.36, 1.74, 33.16], [5.12, 0.34, 32.53], [2.28, 10.58, 32.09], [1.16, 1.75, 31.28], [4.07, 3.64, 41.34], [2.6, 5.43, 40.89], [5.2, 5.43, 40.36], [1.38, 3.64, 39.97], [3.52, 5.43, 38.71], [5.11, 3.64, 38.28], [2.38, 3.64, 37.62], [0.76, 5.43, 37.09], [4.07, 3.63, 36.0], [2.44, 5.4, 35.46], [5.13, 5.42, 34.82], [1.35, 3.57, 34.29], [3.36, 5.62, 33.2], [5.19, 3.21, 32.51], [2.45, 3.73, 32.12], [0.81, 5.43, 31.92]], "relaxed_positions_A": [[3.37, 6.27, 6.76], [1.84, 4.8, 6.66], [0.35, 10.39, 8.64], [2.26, 3.33, 8.25], [5.39, 5.52, 8.05], [2.12, 8.34, 7.87], [1.5, 1.41, 9.18], [4.07, 4.08, 9.34], [4.01, 9.3, 9.35], [1.25, 6.74, 9.56], [2.71, 5.37, 10.65], [5.34, 8.12, 10.8], [2.77, 10.75, 10.65], [0.04, 2.68, 10.74], [4.07, 6.67, 12.0], [1.29, 9.52, 12.02], [1.46, 4.08, 12.11], [4.01, 1.29, 12.13], [5.4, 0.0, 13.41], [2.7, 2.69, 13.41], [5.4, 5.38, 13.41], [2.7, 8.08, 13.41], [1.39, 1.3, 14.68], [3.97, 4.08, 14.72], [4.13, 9.47, 14.8], [1.31, 6.68, 14.84], [2.7, 5.38, 16.11], [5.4, 8.08, 16.11], [2.7, 0.0, 16.11], [5.4, 2.69, 16.11], [4.09, 6.68, 17.38], [1.27, 9.47, 17.41], [1.43, 4.08, 17.5], [4.0, 1.3, 17.54], [5.4, 0.0, 18.81], [2.7, 2.69, 18.81], [5.4, 5.38, 18.81], [2.7, 8.08, 18.81], [1.39, 1.3, 20.08], [3.97, 4.08, 20.11], [4.13, 9.47, 20.2], [1.31, 6.68, 20.23], [2.7, 5.38, 21.5], [5.4, 8.08, 21.5], [2.7, 0.0, 21.5], [5.4, 2.69, 21.5], [4.09, 6.68, 22.77], [1.27, 9.47, 22.81], [1.43, 4.08, 22.9], [4.0, 1.3, 22.93], [5.4, 0.0, 24.2], [2.7, 2.69, 24.2], [5.4, 5.38, 24.2], [2.7, 8.08, 24.2], [1.4, 1.29, 25.44], [3.95, 4.08, 25.53], [4.11, 9.51, 25.59], [1.28, 6.72, 25.62], [2.68, 5.42, 26.88], [0.08, 8.16, 26.92], [2.64, 10.75, 26.92], [5.35, 2.6, 26.88], [3.96, 6.93, 28.05], [1.3, 9.51, 28.3], [1.36, 4.05, 28.19], [3.99, 1.23, 28.42], [5.32, 10.62, 29.81], [2.6, 2.7, 29.52], [5.14, 5.48, 29.25], [3.28, 8.76, 29.79], [4.13, 3.9, 30.71], [1.75, 6.34, 30.14], [4.1, 7.21, 41.36], [2.62, 9.01, 40.92], [5.22, 9.01, 40.39], [1.4, 7.21, 39.99], [3.54, 9.01, 38.73], [5.14, 7.21, 38.31], [2.41, 7.21, 37.65], [0.79, 9.01, 37.11], [4.09, 7.19, 36.05], [2.48, 9.07, 35.49], [5.19, 8.97, 34.93], [1.43, 7.25, 34.37], [3.62, 9.08, 33.26], [5.08, 7.19, 32.86], [2.28, 7.64, 31.97], [0.43, 9.05, 31.62], [4.1, 0.03, 41.36], [2.62, 1.83, 40.92], [5.22, 1.83, 40.39], [1.4, 0.03, 39.99], [3.54, 1.83, 38.73], [5.14, 0.03, 38.31], [2.41, 0.04, 37.65], [0.79, 1.83, 37.11], [4.13, 0.04, 36.05], [2.47, 1.78, 35.48], [5.14, 1.83, 34.8], [1.31, 0.05, 34.27], [3.36, 1.7, 33.15], [5.15, 0.34, 32.5], [2.3, 10.51, 32.09], [1.23, 1.72, 31.24], [4.1, 3.62, 41.36], [2.62, 5.42, 40.92], [5.22, 5.42, 40.39], [1.4, 3.62, 39.99], [3.54, 5.42, 38.73], [5.14, 3.62, 38.31], [2.41, 3.63, 37.65], [0.79, 5.42, 37.11], [4.09, 3.61, 36.02], [2.45, 5.38, 35.47], [5.13, 5.41, 34.85], [1.35, 3.54, 34.31], [3.36, 5.65, 33.21], [5.23, 3.13, 32.47], [2.48, 3.71, 32.19], [0.83, 5.38, 31.97]], "largest_force_eV_per_A": 0.02}, "notes_on_the_results": {"known_limit": "Against measurements of liquid metals on crystals with a gap, this method's works of separation did worse than predicting no change. They are those of ideal, clean faces, and can be many times the measured ones, above all on diamond, SiC and nitrides. Our DFT code often warns that a k-mesh, which is shifted off Γ, lacks the crystal's symmetry. For 107 bulk crystals with that warning, the HSE06 gaps were within 0.1 eV of VASP's. Its effect on the slabs is untested. ", "warnings": ["Cu₂ZnSnS₄'s bare levels, and so the dipole, are those of its partly filled plane, and may be far from a real surface's. So may the line-up, where the crystals hardly bond."]}, "run_times": ["structure search with the learned potential PET-MAD and D3 (120 atoms): 293 s on 16 vCPUs (Intel Xeon).", "r²SCAN+rVV10 potentials and edges of a bulk crystal in our DFT code (8 atoms): 14 s on 16 vCPUs (AMD EPYC).", "HSE06 band edges of a bulk crystal in our DFT code (8 atoms): 19 s on 16 vCPUs (AMD EPYC).", "r²SCAN+rVV10 relaxation of a slab in our DFT code, 5 runs (48 to 120 atoms): 78 to 468 s each on 16 vCPUs (Intel Xeon).", "r²SCAN+rVV10 single point of a slab in our DFT code, 5 runs (48 to 120 atoms): 118 to 770 s each on 16 vCPUs (Intel Xeon)."]}